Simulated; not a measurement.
{"reaction": "Pt(CH3)3Cp + SiH3N(CH3)2 → Pt(N(CH3)2)(CH3)2Cp + SiH3CH3", "what": "Exchange of ligands in the gas: CH3 on Pt changes places with N(CH3)2 on the Si of SiH3N(CH3)2.", "abbreviations": {"Cp": "cyclopentadienyl, C5H5"}, "about": "One reaction of two uncharged molecules in the gas. The first is a precursor for atomic layer or chemical vapour deposition, a fragment of one or the product of its earlier exchanges, and the other a co-reactant, etchant, by-product or radical that it may meet. Such reactions run where doses overlap, and are only analogues of those on a surface. The reaction was listed by rule, so the same pair may react faster in another way, and its molecules may never have been made. Each is taken as a monomer, though some, such as BH3 and many of Al's, dimerise. Formulas show which atoms are joined, and no multiple bonds.", "method": {"program": "PySCF 2.15.1, in Gaussian basis sets with density fitting. Elements beyond Kr have scalar-relativistic core potentials, and lighter ones no relativity.", "search": "The learned potential OrbMol-v2 searched each molecule's shapes, conformers and spins. It sought the path from random guesses with the bonds half made, and by drawing the free molecules together, and followed each saddle down on both sides. Isomers of one complex are taken to interconvert freely.", "structures": "The lowest few forms of each molecule and the lowest path's saddles were relaxed in ωB97X-D3(BJ), in def2-TZVP with def2-SVP on C and H. So were that path's intermediates, and the reactants' complex and the deepest one where the potential binds them by over 34 kJ/mol, in one whole spin. That functional also gave the harmonic vibrations (by finite differences), the dipoles, the Mayer bond orders and the Hirshfeld charges, whose free atoms are spherical, spin-restricted Hartree–Fock ones.", "energies": "Single points on those structures in def2-TZVPD, with no counterpoise correction. ωB97M-V is the main method, and each molecule has the spin that is lowest in it. Open shells are unrestricted, and so is a singlet saddle, pair's complex or molecule with a partly filled d shell, where ωB97X-D3(BJ) finds that lower. Those states were tested for stability only in that functional, from which the others start. The d⁰ molecules of Cr, Ru and Os were tested too, unless a doubt says otherwise, but are taken as open shells only where all four functionals prefer that by 8 kJ/mol or more, since exact exchange favours it. Other singlet molecules are restricted and untested. r²SCAN has no exact exchange, and usually puts barriers too low. Spin–orbit coupling is left out, but for the levels of free O, OH and halogen atoms, which are from separate first-order PBE0 runs in our DFT code.", "thermal_terms": "Ideal gases at 1 bar, of rigid rotors with unscaled harmonic vibrations, each in one conformer. The entropy of modes under about 100 cm⁻¹ is damped by Grimme's formula. All the methods share these terms.", "rates": "Transition-state theory from the free reactants over each saddle, with Eckart's tunnelling. That is in series with their meeting, as hard spheres 5 Å across, and with the products' parting, by detailed balance with such a meeting (or for a single product, with its falling apart at kT/h). They're forward rates, in the limit of high pressure, with any complex in a steady state. An error of 10 kJ/mol changes one eightfold at 300 °C. The shared entropies' error can be tenfold too, and isn't in the spread."}, "known_errors": ["Against measurements on small molecules, ωB97M-V missed three of our five marks. Its reaction enthalpies are off by 7 kJ/mol on average (8%) in 27 cases with no transition metal, which passed, and by 20 (24%) in 14 with one, which missed. Its 16 rates of abstraction are off threefold on average, which passed. Its 12 other rates are off twentyfold, and their changes between like cases by 106%, which missed. The worst are its only two of transition metals: Ti(NMe2)4 with NH3 is ten million times too slow, for no known reason, and Fe(CO)4 with H2, which changes spin, 20,000 times too fast. Its 20 activation energies are off by 7 kJ/mol (42%), which missed. In that order CCSD(T), which lacks that Ti case, is off by 6%, 16%, elevenfold, eightfold and 21%. Four more cases have no calculated rate. Nearly all the rates are of silanes and germanes, and none is of Mo, W, Ru, Rh or Ir, nor of an exchange between centres, a silylation, an addition to an oxo or a transfer of O.", "In 47 random cases with a rate, most of them small, a separate search from other random starts gave one over ten times higher in 1 (2%), by 300,000 times, and over ten times lower in 2.", "DFT refines only the potential's lowest saddle for a stage, unless that fails. "], "molecules": {"Pt(CH3)3Cp": {"spin": "singlet", "reacting_bonds": ["Pt–C 2.05 Å, order 0.94"], "charges_e": ["Pt +0.49"], "dipole_D": 1.34, "symmetry_number": 1}, "SiH3N(CH3)2": {"spin": "singlet", "reacting_bonds": ["Si–N 1.72 Å, order 1.11"], "charges_e": ["Si +0.34"], "dipole_D": 1.06, "symmetry_number": 1}, "Pt(N(CH3)2)(CH3)2Cp": {"spin": "singlet", "reacting_bonds": ["Pt–N 2.03 Å, order 0.78"], "charges_e": ["Pt +0.54"], "dipole_D": 2.41, "symmetry_number": 1}, "SiH3CH3": {"spin": "singlet", "reacting_bonds": ["Si–C 1.87 Å, order 1.10"], "charges_e": ["Si +0.31"], "dipole_D": 0.83, "symmetry_number": 3}}, "reaction_enthalpy_at_298_K_kJ_mol": {"ωB97M-V": 71.4, "PW6B95-D3(BJ)": 69.3, "PBE0-D3(BJ)": 69.1, "r²SCAN-D4": 62.2, "range": "9.2 kJ/mol, 14% of their mean size", "signs": "agree"}, "of_which_zero_point_kJ_mol": -0.5, "reaction_entropy_at_298_K_J_mol_K": -50.6, "ωB97M-V_reaction_free_energy_at_1_bar_kJ_mol": {"100 °C": 89.7, "200 °C": 93.8, "300 °C": 97.7, "400 °C": 101.4}, "paths": [{"whole_spin": "singlet", "tries": 160, "path": "The lowest found. A lower one may exist.", "stages": [{"saddle_between": "the reactants' complex and the products' complex, by descents on the potential, whose saddle is like this one", "imaginary_mode_cm-1": "132i", "enthalpy_over_the_free_reactants_at_298_K_kJ_mol": {"ωB97M-V": 180.2, "PW6B95-D3(BJ)": 176.5, "PBE0-D3(BJ)": 167.0, "r²SCAN-D4": 164.0, "range": "16.2 kJ/mol, 9% of their mean size", "signs": "agree"}, "of_which_zero_point_kJ_mol": 7.7, "entropy_at_298_K_J_mol_K": -226.5, "parting": ["Pt–C 2.31 Å, order 0.36", "Si–N 1.95 Å, order 0.62"], "forming": ["Pt–N 2.12 Å, order 0.39", "Si–C 2.11 Å, order 0.73"], "other_bonds_between_the_two": ["Pt–Si 2.77 Å, order 0.15"], "charge_on_the_first_reactants_atoms_e": 0.19, "structure_Å": "Pt 0.00 0.00 0.00; C -0.48 -1.05 -1.67; H -1.41 -0.71 -2.15; H 0.33 -1.02 -2.41; H -0.62 -2.08 -1.32; C 0.48 0.33 2.23; H 1.19 -0.06 2.98; H 0.03 1.24 2.64; H -0.30 -0.47 2.23; C 0.29 1.48 -1.35; H -0.58 1.59 -2.02; H 1.19 1.29 -1.93; H 0.41 2.39 -0.74; C -1.99 0.62 0.11; H -2.34 0.84 -0.90; C -2.68 -0.54 0.77; H -2.81 -1.52 0.31; C -3.11 -0.16 2.00; H -3.61 -0.79 2.73; C -2.79 1.26 2.20; H -3.01 1.83 3.10; C -2.16 1.73 1.09; H -1.80 2.74 0.93; C 1.98 -2.03 0.80; H 1.61 -2.82 0.13; H 3.00 -2.30 1.13; H 1.34 -2.02 1.70; N 1.98 -0.73 0.14; C 2.84 -0.79 -1.04; H 2.85 0.17 -1.56; H 2.51 -1.58 -1.73; H 3.88 -1.02 -0.73; Si 2.31 0.80 1.30; H 3.46 0.10 1.98; H 2.22 2.01 2.20; H 2.72 1.56 0.07"}]}], "rates": {"°C": [100, 200, 300, 400], "log10_rate_constant_cm3_per_molecule_and_s": {"ωB97M-V": [-43.4, -37.9, -34.2, -31.6], "PW6B95-D3(BJ)": [-42.9, -37.5, -33.9, -31.3], "PBE0-D3(BJ)": [-41.6, -36.4, -33.0, -30.6], "r²SCAN-D4": [-41.2, -36.1, -32.7, -30.3], "range": [2.2, 1.8, 1.5, 1.3]}, "ωB97M-V_log10_chance_per_collision": [-33.9, -28.4, -24.7, -22.2], "ωB97M-V_limited_at_300_°C_by": "a saddle", "ωB97M-V_tunnelling_factor_at_the_highest_saddle": [1.0, 1.0, 1.0, 1.0]}, "run_times": ["search over shapes, conformers and spins, with the learned potential OrbMol-v2, 3 runs (8 to 23 atoms): 14 to 211 s each on 4 vCPUs (AMD EPYC, Intel Xeon).", "ωB97X-D3(BJ) relaxations and vibrations, and single points in four functionals, in PySCF, 2 runs (23 to 28 atoms): 1,538 to 3,194 s each on 8 vCPUs (AMD EPYC).", "ωB97X-D3(BJ) relaxations and vibrations, and single points in four functionals, in PySCF, 2 runs (8 to 13 atoms): 72 to 245 s each on 4 vCPUs (AMD EPYC).", "search over shapes, conformers and spins, with the learned potential OrbMol-v2 (28 atoms): 178 s on 16 vCPUs (AMD EPYC).", "search for a reaction's path, with the learned potential OrbMol-v2, 2 runs (36 atoms): 2,401 to 3,747 s each on 16 vCPUs (AMD EPYC).", "ωB97X-D3(BJ) saddle search and vibrations, and single points in four functionals, in PySCF (36 atoms): 5,740 s on 16 vCPUs (Intel Xeon)."]}